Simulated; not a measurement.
{"reaction": "Hf(CH3O)3Cp + SiH3OH → Hf(OSiH3)(CH3O)2Cp + CH3OH", "site": "SiH3OH stands for a lone silanol, in its smallest model. The surface is silica.", "what": "Exchange. It breaks Hf–O and H–O, and makes Hf–O and H–O.", "abbreviations": {"Cp": "cyclopentadienyl, C5H5"}, "about": "In area-selective deposition, unwanted growth often starts at a few sites or flaws of the surface that should stay bare. This is one first reaction at such a site, of a precursor, a fragment of one, an inhibitor, a co-reactant or a by-product. The second reactant is a small molecule that stands for one site of a surface, and its other groups only cap the bonds that would go on into the solid. It's free in the gas, so it lacks the solid's stiffness, crowding and neighbouring sites, and a cap that bends round and binds can set a value or a trend. Each molecule is taken as a monomer, though some dimerise, as many of Al's do. The entropies and rates are those of two free molecules, so they don't give a chance of sticking to a surface. The reaction was listed by rule, so the same pair may react faster in another way, and its molecules may never have been made. A complex may be held by a cap, and needn't be the lowest. Formulas show which atoms were joined at the start, and no multiple bonds.", "method": {"program": "PySCF 2.15.1, in Gaussian basis sets with density fitting. Elements beyond Kr have scalar-relativistic core potentials, and lighter ones no relativity.", "search": "The learned potential OrbMol-v2 searched each molecule's shapes, conformers and spins. It sought the path from random guesses with the bonds half made, and by drawing the free molecules together, and followed each saddle down on both sides. Isomers of one complex are taken to interconvert freely.", "structures": "The lowest few forms of each molecule and the lowest path's saddles were relaxed in ωB97X-D3(BJ), in def2-TZVP with def2-SVP on C and H. So were that path's intermediates, and the reactants' complex and the deepest one where the potential binds them by over 34 kJ/mol, in one whole spin. That functional also gave the harmonic vibrations (by finite differences), the dipoles, the Mayer bond orders and the Hirshfeld charges, whose free atoms are spherical, spin-restricted Hartree–Fock ones.", "energies": "Single points on those structures in def2-TZVPD, with no counterpoise correction. ωB97M-V is the main method, and each molecule has the spin that is lowest in it. Open shells are unrestricted, and so is a singlet saddle, pair's complex or molecule with a partly filled d shell, where ωB97X-D3(BJ) finds that lower. Those states were tested for stability only in that functional, from which the others start. The d⁰ molecules of Cr, Ru and Os were tested too, unless a doubt says otherwise, but are taken as open shells only where all four functionals prefer that by 8 kJ/mol or more, since exact exchange favours it. Other singlet molecules are restricted and untested. r²SCAN has no exact exchange, and usually puts barriers too low. Spin–orbit coupling is left out, but for the levels of free O, OH and halogen atoms, which are from separate first-order PBE0 runs in our DFT code.", "thermal_terms": "Ideal gases at 1 bar, of rigid rotors with unscaled harmonic vibrations, each in one conformer. The entropy of modes under about 100 cm⁻¹ is damped by Grimme's formula. All the methods share these terms.", "rates": "Transition-state theory from the free reactants over each saddle, with Eckart's tunnelling. That is in series with their meeting, as hard spheres 5 Å across, and with the products' parting, by detailed balance with such a meeting (or for a single product, with its falling apart at kT/h). They're forward rates, in the limit of high pressure, with any complex in a steady state. An error of 10 kJ/mol changes one eightfold at 300 °C. The shared entropies' error can be tenfold too, and isn't in the spread."}, "known_errors": ["Against measurements on small molecules, ωB97M-V missed three of our five marks. Its reaction enthalpies are off by 7 kJ/mol on average (8%) in 27 cases with no transition metal, which passed, and by 20 (24%) in 14 with one, which missed. Its 16 rates of abstraction are off threefold on average, which passed. Its 12 other rates are off twentyfold, and their changes between like cases by 106%, which missed. The worst are its only two of transition metals: Ti(NMe2)4 with NH3 is ten million times too slow, for no known reason, and Fe(CO)4 with H2, which changes spin, 20,000 times too fast. Its 20 activation energies are off by 7 kJ/mol (42%), which missed. In that order CCSD(T), which lacks that Ti case, is off by 6%, 16%, elevenfold, eightfold and 21%. Four more cases have no calculated rate. Nearly all the rates are of silanes and germanes, and none is of Mo, W, Ru, Rh or Ir, nor of an exchange between centres, a silylation, an addition to an oxo or a transfer of O.", "In 47 random cases with a rate, most of them small, a separate search from other random starts gave one over ten times higher in 1 (2%), by 300,000 times, and over ten times lower in 2.", "DFT refines only the potential's lowest saddle for a stage, unless that fails. ", "No site's model was checked against a measurement on a surface. So a small difference between two sites may be chance."], "molecules": {"Hf(CH3O)3Cp": {"spin": "singlet", "reacting_bonds": ["Hf–O 1.94 Å, order 1.02"], "charges_e": ["Hf +0.73"], "dipole_D": 1.52, "symmetry_number": 1}, "SiH3OH": {"spin": "singlet", "reacting_bonds": ["H–O 0.96 Å, order 0.94"], "dipole_D": 1.35, "symmetry_number": 1}, "Hf(OSiH3)(CH3O)2Cp": {"spin": "singlet", "reacting_bonds": ["Hf–O 1.97 Å, order 0.92"], "charges_e": ["Hf +0.75"], "dipole_D": 2.63, "symmetry_number": 1}, "CH3OH": {"spin": "singlet", "reacting_bonds": ["H–O 0.96 Å, order 0.98"], "dipole_D": 1.78, "symmetry_number": 1}}, "reaction_enthalpy_at_298_K_kJ_mol": {"ωB97M-V": -25.2, "PW6B95-D3(BJ)": -25.2, "PBE0-D3(BJ)": -24.6, "r²SCAN-D4": -23.4, "range": "1.8 kJ/mol, 7% of their mean size", "signs": "agree"}, "of_which_zero_point_kJ_mol": 3.0, "reaction_entropy_at_298_K_J_mol_K": -2.0, "ωB97M-V_reaction_free_energy_at_1_bar_kJ_mol": {"100 °C": -24.3, "200 °C": -23.9, "300 °C": -23.5, "400 °C": -23.0}, "paths": [{"whole_spin": "singlet", "tries": 224, "path": "The lowest found. A lower one may exist.", "stages": [{"saddle_between": "the reactants' complex and the products' complex, by descents on the potential, whose saddle is like this one", "imaginary_mode_cm-1": "733i", "enthalpy_over_the_free_reactants_at_298_K_kJ_mol": {"ωB97M-V": -29.2, "PW6B95-D3(BJ)": -23.6, "PBE0-D3(BJ)": -28.4, "r²SCAN-D4": -34.0, "range": "10.4 kJ/mol, 36% of their mean size", "signs": "agree"}, "of_which_zero_point_kJ_mol": -1.6, "entropy_at_298_K_J_mol_K": -190.0, "parting": ["Hf–O 2.15 Å, order 0.59", "H–O 1.17 Å, order 0.49"], "forming": ["Hf–O 2.28 Å, order 0.45", "H–O 1.24 Å, order 0.43"], "charge_on_the_first_reactants_atoms_e": 0.11, "structure_Å": "Hf 0.00 0.00 0.00; C 1.31 -3.01 -0.13; H 0.30 -3.34 -0.40; H 1.51 -3.31 0.91; H 2.04 -3.51 -0.79; O 1.41 -1.61 -0.28; C -1.25 1.29 2.74; H -2.18 0.73 2.94; H -0.68 1.36 3.69; H -1.52 2.32 2.44; O -0.49 0.66 1.76; C -2.44 -1.97 -0.86; H -2.14 -3.00 -1.14; H -2.71 -1.44 -1.79; H -3.35 -2.05 -0.24; O -1.42 -1.33 -0.17; C -0.36 0.57 -2.42; H -0.54 -0.25 -3.11; C 0.90 1.11 -2.07; H 1.87 0.76 -2.43; C 0.69 2.14 -1.12; H 1.47 2.73 -0.63; C -0.71 2.25 -0.89; H -1.19 2.93 -0.19; C -1.35 1.27 -1.68; H -2.43 1.08 -1.71; O 2.11 0.26 0.80; H 2.11 -0.84 0.39; Si 2.42 0.82 2.32; H 1.81 -0.03 3.38; H 3.89 0.83 2.54; H 1.92 2.21 2.44"}], "lowest_complexes_found": [{"what": "the products' complex", "enthalpy_over_the_free_reactants_at_298_K_kJ_mol": {"ωB97M-V": -66.3, "PW6B95-D3(BJ)": -58.6, "PBE0-D3(BJ)": -57.0, "r²SCAN-D4": -62.1, "range": "9.3 kJ/mol, 15% of their mean size", "signs": "agree"}, "entropy_at_298_K_J_mol_K": -184.6, "parting": ["Hf–O 2.40 Å, order 0.34", "H–O 3.31 Å, order 0.00"], "forming": ["Hf–O 2.01 Å, order 0.84", "H–O 0.98 Å, order 0.90"], "charge_on_the_first_reactants_atoms_e": 0.18}, {"what": "the reactants' complex", "enthalpy_over_the_free_reactants_at_298_K_kJ_mol": {"ωB97M-V": -54.3, "PW6B95-D3(BJ)": -48.4, "PBE0-D3(BJ)": -46.7, "r²SCAN-D4": -49.6, "range": "7.6 kJ/mol, 15% of their mean size", "signs": "agree"}, "entropy_at_298_K_J_mol_K": -201.8, "parting": ["Hf–O 1.97 Å, order 1.02", "H–O 0.96 Å, order 0.93"], "forming": ["Hf–O 2.23 Å, order 0.38", "H–O 2.87 Å, order 0.00"], "other_bonds_between_the_two": ["O–Si 1.92 Å, order 0.54"], "charge_on_the_first_reactants_atoms_e": 0.09}]}], "rates": {"°C": [100, 200, 300, 400], "log10_rate_constant_cm3_per_molecule_and_s": {"ωB97M-V": [-12.3, -13.0, -13.4, -13.7], "PW6B95-D3(BJ)": [-13.1, -13.6, -13.9, -14.1], "PBE0-D3(BJ)": [-12.4, -13.1, -13.5, -13.7], "r²SCAN-D4": [-11.6, -12.5, -13.0, -13.3], "range": [1.5, 1.1, 0.9, 0.8]}, "ωB97M-V_log10_chance_per_collision": [-2.8, -3.6, -4.0, -4.3], "ωB97M-V_limited_at_300_°C_by": "a saddle", "ωB97M-V_tunnelling_factor_at_the_highest_saddle": [1.0, 1.0, 1.0, 1.0]}, "doubts": ["Some of these results are doubtful; see the notes after them."], "notes_on_the_results": {"doubts": ["Its highest saddle lies below the free reactants in electronic energy, where transition-state theory overstates the rate. No barrier was sought on the way into the complex before it."]}, "run_times": ["search over shapes, conformers and spins, with the learned potential OrbMol-v2, 2 runs (26 atoms): 66 to 138 s each on 16 vCPUs (AMD EPYC, Intel Xeon).", "ωB97X-D3(BJ) relaxations and vibrations, and single points in four functionals, in PySCF, 2 runs (26 atoms): 2,390 to 3,071 s each on 16 vCPUs (AMD EPYC).", "search over shapes, conformers and spins, with the learned potential OrbMol-v2, 2 runs (6 atoms): 12 to 14 s each on 4 vCPUs (AMD EPYC).", "ωB97X-D3(BJ) relaxations and vibrations, and single points in four functionals, in PySCF, 2 runs (6 atoms): 31 to 55 s each on 4 vCPUs (AMD EPYC).", "search for a reaction's path, with the learned potential OrbMol-v2, 2 runs (32 atoms): 1,627 to 1,707 s each on 16 vCPUs (AMD EPYC).", "ωB97X-D3(BJ) saddle search and vibrations, and single points in four functionals, in PySCF (32 atoms): 5,183 s on 16 vCPUs (AMD EPYC).", "ωB97X-D3(BJ) relaxation of a complex, its vibrations, and single points in four functionals, in PySCF, 2 runs (32 atoms): 6,257 to 15,357 s each on 16 vCPUs (AMD EPYC)."]}